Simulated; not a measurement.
{"reaction": "Mo(N(CH3)2)4 + Zn(C2H5)2 → Mo(N(CH3)2)3(C2H5) + Zn(N(CH3)2)(C2H5)", "what": "Exchange of ligands in the gas: N(CH3)2 on Mo changes places with C2H5 on the Zn of Zn(C2H5)2.", "about": "One reaction of two uncharged molecules in the gas. The first is a precursor for atomic layer or chemical vapour deposition, a fragment of one or the product of its earlier exchanges, and the other a co-reactant, etchant, by-product or radical that it may meet. Such reactions run where doses overlap, and are only analogues of those on a surface. The reaction was listed by rule, so the same pair may react faster in another way, and its molecules may never have been made. Each is taken as a monomer, though some, such as BH3 and many of Al's, dimerise. Formulas show which atoms are joined, and no multiple bonds.", "method": {"program": "PySCF 2.15.1, in Gaussian basis sets with density fitting. Elements beyond Kr have scalar-relativistic core potentials, and lighter ones no relativity.", "search": "The learned potential OrbMol-v2 searched each molecule's shapes, conformers and spins. It sought the path from random guesses with the bonds half made, and by drawing the free molecules together, and followed each saddle down on both sides. Isomers of one complex are taken to interconvert freely.", "structures": "The lowest few forms of each molecule and the lowest path's saddles were relaxed in ωB97X-D3(BJ), in def2-TZVP with def2-SVP on C and H. So were that path's intermediates, and the reactants' complex and the deepest one where the potential binds them by over 34 kJ/mol, in one whole spin. That functional also gave the harmonic vibrations (by finite differences), the dipoles, the Mayer bond orders and the Hirshfeld charges, whose free atoms are spherical, spin-restricted Hartree–Fock ones.", "energies": "Single points on those structures in def2-TZVPD, with no counterpoise correction. ωB97M-V is the main method, and each molecule has the spin that is lowest in it. Open shells are unrestricted, and so is a singlet saddle, pair's complex or molecule with a partly filled d shell, where ωB97X-D3(BJ) finds that lower. Those states were tested for stability only in that functional, from which the others start. The d⁰ molecules of Cr, Ru and Os were tested too, unless a doubt says otherwise, but are taken as open shells only where all four functionals prefer that by 8 kJ/mol or more, since exact exchange favours it. Other singlet molecules are restricted and untested. r²SCAN has no exact exchange, and usually puts barriers too low. Spin–orbit coupling is left out, but for the levels of free O, OH and halogen atoms, which are from separate first-order PBE0 runs in our DFT code.", "thermal_terms": "Ideal gases at 1 bar, of rigid rotors with unscaled harmonic vibrations, each in one conformer. The entropy of modes under about 100 cm⁻¹ is damped by Grimme's formula. All the methods share these terms.", "rates": "Transition-state theory from the free reactants over each saddle, with Eckart's tunnelling. That is in series with their meeting, as hard spheres 5 Å across, and with the products' parting, by detailed balance with such a meeting (or for a single product, with its falling apart at kT/h). They're forward rates, in the limit of high pressure, with any complex in a steady state. An error of 10 kJ/mol changes one eightfold at 300 °C. The shared entropies' error can be tenfold too, and isn't in the spread."}, "known_errors": ["Against measurements on small molecules, ωB97M-V missed three of our five marks. Its reaction enthalpies are off by 7 kJ/mol on average (8%) in 27 cases with no transition metal, which passed, and by 20 (24%) in 14 with one, which missed. Its 16 rates of abstraction are off threefold on average, which passed. Its 12 other rates are off twentyfold, and their changes between like cases by 106%, which missed. The worst are its only two of transition metals: Ti(NMe2)4 with NH3 is ten million times too slow, for no known reason, and Fe(CO)4 with H2, which changes spin, 20,000 times too fast. Its 20 activation energies are off by 7 kJ/mol (42%), which missed. In that order CCSD(T), which lacks that Ti case, is off by 6%, 16%, elevenfold, eightfold and 21%. Four more cases have no calculated rate. Nearly all the rates are of silanes and germanes, and none is of Mo, W, Ru, Rh or Ir, nor of an exchange between centres, a silylation, an addition to an oxo or a transfer of O.", "In 47 random cases with a rate, most of them small, a separate search from other random starts gave one over ten times higher in 1 (2%), by 300,000 times, and over ten times lower in 2.", "DFT refines only the potential's lowest saddle for a stage, unless that fails. "], "molecules": {"Mo(N(CH3)2)4": {"spin": "singlet", "reacting_bonds": ["Mo–N 1.93 Å, order 0.96"], "charges_e": ["Mo +0.64"], "dipole_D": 0.0, "symmetry_number": 4}, "Zn(C2H5)2": {"spin": "singlet", "reacting_bonds": ["Zn–C 1.96 Å, order 0.97"], "charges_e": ["Zn +0.48"], "dipole_D": 0.13, "symmetry_number": 2}, "Mo(N(CH3)2)3(C2H5)": {"spin": "singlet", "other_spins_over_it_kJ_mol": {"triplet": {"ωB97M-V": 5.8, "PW6B95-D3(BJ)": 7.4, "PBE0-D3(BJ)": -0.2, "r²SCAN-D4": -5.0}}, "reacting_bonds": ["Mo–C 2.10 Å, order 1.05"], "charges_e": ["Mo +0.62"], "dipole_D": 1.2, "symmetry_number": 1}, "Zn(N(CH3)2)(C2H5)": {"spin": "singlet", "reacting_bonds": ["Zn–N 1.82 Å, order 0.98"], "charges_e": ["Zn +0.50"], "dipole_D": 0.35, "symmetry_number": 1}}, "reaction_enthalpy_at_298_K_kJ_mol": {"ωB97M-V": 59.5, "PW6B95-D3(BJ)": 59.9, "PBE0-D3(BJ)": 59.8, "r²SCAN-D4": 58.4, "range": "1.5 kJ/mol, 3% of their mean size", "signs": "agree"}, "of_which_zero_point_kJ_mol": -2.1, "reaction_entropy_at_298_K_J_mol_K": 31.1, "ωB97M-V_reaction_free_energy_at_1_bar_kJ_mol": {"100 °C": 48.0, "200 °C": 45.0, "300 °C": 42.0, "400 °C": 39.1}, "paths": [{"whole_spin": "singlet", "tries": 272, "path": "The lowest that one search found. A lower one may exist.", "another_search": "Those tries were in two searches, of which the other gave a path that DFT didn't confirm whole.", "stages": [{"saddle_between": "an intermediate with both the old and the new bonds and the products' complex, by descents in DFT", "imaginary_mode_cm-1": "85i", "enthalpy_over_the_free_reactants_at_298_K_kJ_mol": {"ωB97M-V": 33.5, "PW6B95-D3(BJ)": 27.2, "PBE0-D3(BJ)": 48.5, "r²SCAN-D4": 28.0, "range": "21.3 kJ/mol, 62% of their mean size", "signs": "agree"}, "of_which_zero_point_kJ_mol": 14.2, "entropy_at_298_K_J_mol_K": -246.3, "parting": ["Mo–N 2.35 Å, order 0.31", "Zn–C 2.36 Å, order 0.29"], "forming": ["Mo–C 2.23 Å, order 0.79", "Zn–N 1.94 Å, order 0.56"], "other_bonds_between_the_two": ["Mo–Zn 2.69 Å, order 0.21", "Mo–C 2.63 Å, order 0.17"], "charge_on_the_first_reactants_atoms_e": -0.06, "structure_Å": "Mo 0.00 0.00 0.00; C -0.48 2.33 1.87; H 0.11 2.65 2.75; H -1.23 1.60 2.23; H -1.01 3.22 1.48; N 0.39 1.72 0.88; C 1.40 2.65 0.44; H 0.95 3.56 0.01; H 2.04 2.20 -0.34; H 2.06 2.98 1.27; C -0.36 -2.93 -1.19; H -0.39 -3.60 -2.07; H 0.67 -2.91 -0.81; H -0.98 -3.38 -0.40; N -0.82 -1.58 -1.53; C -2.22 -1.66 -1.90; H -2.59 -0.70 -2.28; H -2.86 -1.96 -1.05; H -2.39 -2.41 -2.70; C -1.96 -1.65 1.66; H -2.66 -1.02 1.08; H -2.21 -1.52 2.73; H -2.19 -2.71 1.40; N -0.59 -1.31 1.39; C 0.30 -2.19 2.11; H 1.35 -1.96 1.91; H 0.14 -2.12 3.20; H 0.14 -3.26 1.83; C 2.81 -0.07 0.95; H 2.29 0.47 1.74; H 3.63 0.57 0.56; H 3.28 -0.97 1.38; N 1.88 -0.44 -0.12; C 2.62 -1.21 -1.11; H 3.18 -2.04 -0.64; H 3.36 -0.57 -1.64; H 1.97 -1.66 -1.87; Zn 0.27 -0.42 -2.65; C 1.32 0.09 -4.22; H 2.04 0.87 -3.91; H 0.65 0.59 -4.95; C 2.07 -1.06 -4.91; H 1.38 -1.83 -5.29; H 2.67 -0.72 -5.78; H 2.77 -1.56 -4.23; C -0.93 1.30 -1.56; H -0.42 2.26 -1.65; H -1.29 1.04 -2.58; C -2.15 1.37 -0.63; H -2.05 0.76 0.30; H -3.07 1.00 -1.10; H -2.34 2.38 -0.24"}], "lowest_complexes_found": [{"what": "the reactants' complex", "enthalpy_over_the_free_reactants_at_298_K_kJ_mol": {"ωB97M-V": -30.0, "PW6B95-D3(BJ)": -30.1, "PBE0-D3(BJ)": -23.7, "r²SCAN-D4": -26.4, "range": "6.4 kJ/mol, 23% of their mean size", "signs": "agree"}, "entropy_at_298_K_J_mol_K": -190.7, "parting": ["Mo–N 1.96 Å, order 0.84", "Zn–C 2.00 Å, order 1.02"], "forming": ["Mo–C 3.75 Å, order 0.00", "Zn–N 2.43 Å, order 0.09"], "charge_on_the_first_reactants_atoms_e": 0.22}]}], "rates": {"caution": "Some of these results are doubtful; see the notes after them.", "°C": [100, 200, 300, 400], "log10_rate_constant_cm3_per_molecule_and_s": {"ωB97M-V": [-23.8, -22.5, -21.6, -20.9], "PW6B95-D3(BJ)": [-22.9, -21.8, -21.0, -20.4], "PBE0-D3(BJ)": [-25.9, -24.2, -23.0, -22.1], "r²SCAN-D4": [-23.1, -21.9, -21.1, -20.5], "range": [3.0, 2.4, 2.0, 1.7]}, "ωB97M-V_log10_chance_per_collision": [-14.2, -12.9, -12.1, -11.4], "ωB97M-V_limited_at_300_°C_by": "a saddle", "ωB97M-V_tunnelling_factor_at_the_highest_saddle": [1.0, 1.0, 1.0, 1.0], "notes_on_the_results": {"caution": ["The other search's path has no rate, and may lie lower, so the real rate may be far higher than the one given."]}}, "doubts": ["Some of these results are doubtful; see the notes after them."], "notes_on_the_results": {"doubts": ["Mo(N(CH3)2)3(C2H5) is lower as a triplet in r²SCAN-D4 (5 kJ/mol), but every method's values are for the singlet.", "In DFT the singlet path stops at an intermediate, and the rest of the way wasn't followed, so a higher saddle may have been missed.", "The other search's path has no rate, and may lie lower, so the real rate may be far higher than the one given."]}, "run_times": ["search over shapes, conformers and spins, with the learned potential OrbMol-v2, 2 runs (35 to 37 atoms): 236 to 253 s each on 16 vCPUs (AMD EPYC).", "ωB97X-D3(BJ) relaxations and vibrations, and single points in four functionals, in PySCF, 2 runs (35 to 37 atoms): 6,836 to 9,004 s each on 16 vCPUs (AMD EPYC).", "search over shapes, conformers and spins, with the learned potential OrbMol-v2, 2 runs (15 to 17 atoms): 30 to 48 s each on 4 vCPUs (AMD EPYC).", "ωB97X-D3(BJ) relaxations and vibrations, and single points in four functionals, in PySCF, 2 runs (15 to 17 atoms): 303 to 546 s each on 8 vCPUs (AMD EPYC).", "search for a reaction's path, with the learned potential OrbMol-v2 (52 atoms): 8,415 s on 16 vCPUs (AMD EPYC).", "ωB97X-D3(BJ) saddle search and vibrations, and single points in four functionals, in PySCF (52 atoms): 40,704 s on 32 vCPUs (Intel Xeon).", "ωB97X-D3(BJ) relaxation of a complex, its vibrations, and single points in four functionals, in PySCF, 2 runs (52 atoms): 19,674 to 42,780 s each on 32 vCPUs (AMD EPYC).", "search for a reaction's path, with the learned potential OrbMol-v2 (52 atoms): 6,745 s on 32 vCPUs (AMD EPYC).", "a saddle search in PySCF, with no result as it passed its time limit: 60,004 s on 32 vCPUs (AMD EPYC).", "a saddle search in PySCF, with no result as it passed its time limit: 60,004 s on 60 vCPUs (Intel Xeon)."]}